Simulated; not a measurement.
{"material": "I4/mmm SrO₂(001) on P4/nmm BaHCl(001)", "family": "junctions of semiconductors and insulators", "design": {"substrate": "BaHCl", "film": "SrO2", "fit": 1}, "method": "One abrupt interface between two stoichiometric slabs in vacuum, at 0 K, with the film strained to the substrate. Indices are on the axes of each space group's standard setting. Each crystal was relaxed beforehand in r²SCAN+rVV10 in VASP. The learned potential PET-MAD ranked its faces and endings, and with D3 chose the arrangement, and but for magnetic metals and some other magnets set the film's thinning and inner displacements and each slab's far face, which DFT holds as they are. r²SCAN+rVV10 in our DFT code (PAW, 480 eV, dipole correction) relaxed up to 6 Å on each side of the interface, and the same atoms of each slab alone, for up to three pairs of endings. The values are those of the pair with the highest work of separation less the cost of its two cuts, which is the potential's less what the bare slabs gain in DFT. Band edges are those of the unstrained bulk crystals in HSE06, plus any spin–orbit shift from r²SCAN in VASP, lined up by the atoms' potentials in each slab's middle, and followed to the interface along any field there.", "check_against_measurements": {"summary": "The valence offsets were compared with published measurements on 103 pairs, whatever face was measured, and the conduction offsets on 40, many of them derived from measured gaps. They were 0.91 and 0.93 eV off (root mean square). Half of the valence offsets were within 0.38 eV, but 19 missed by over 1 eV, and the worst by 3.9 eV. Sorted afterwards, those with a face that is said to be made neutral by a partly filled plane, or with a warning of a field, did no better than predicting no change, and those with a gap of over 6 eV were about 1.2 eV off. The work and the dipole are unchecked. About a fifth of the library was added after this comparison: most of its magnets, ordered alloys and semimetals, every crystal of over 24 atoms, and those with Pr, Nd or a noble gas.", "properties": {"valence offset": {"bar": "missed, with a mean error in a change of 0.92 eV, against a bar of 0.35 and 1.76 for predicting no change", "least_change_taken_as_resolved": "0.95 eV"}, "conduction offset": {"bar": "missed, with a mean error in a change of 0.70 eV, against a bar of 0.35 and 1.42 for predicting no change", "least_change_taken_as_resolved": "0.95 eV"}}}, "known_limit": "Our DFT code often warns that a k-mesh, which is shifted off Γ, lacks the crystal's symmetry. For 107 bulk crystals with that warning, the HSE06 gaps were within 0.1 eV of VASP's. Its effect on the slabs is untested.", "warnings": ["Nothing tests how far the two crystals would react in time, or whether this interface could be grown. Other faces, endings or oxygen contents can give very different values."], "substrate": {"formula": "BaHCl", "space_group": "P4/nmm", "lattice_lengths_A": [4.369, 4.369, 7.188], "face": "(001)", "cells_in_the_ending": 1, "outer_planes_before_relaxing": "Cl, Ba at 1.0 Å, H₂ at 2.5 Å", "on_the_relaxed_bare_face": "each element's outermost atom lies at a depth of 0.0 Å for Cl, 1.0 Å for Ba and 2.5 Å for H", "hse06_gap_eV": 4.43, "r2scan_rvv10_gap_without_spin_orbit_coupling_eV": 3.65, "spin_orbit_coupling_included": true, "bare_ionisation_energy_eV": 6.41, "bare_electron_affinity_eV": 1.98}, "film": {"formula": "SrO2", "space_group": "I4/mmm", "lattice_lengths_A": [3.532, 3.532, 6.64], "face": "(001)", "cells_in_the_ending": 1, "outer_planes_before_relaxing": "O, Sr at 0.7 Å, O at 1.5 Å", "on_the_relaxed_bare_face": "each element's outermost atom lies at a depth of 0.0 Å for O and 0.8 Å for Sr", "note": "The lattice lengths are the unstrained crystal's, and the bare levels the strained film's.", "hse06_gap_eV": 4.7, "r2scan_rvv10_gap_without_spin_orbit_coupling_eV": 3.46, "spin_orbit_coupling_included": true, "bare_ionisation_energy_eV": 5.93, "bare_electron_affinity_eV": 1.22}, "fit": "8 cells of SrO₂(001) on 5 of BaHCl(001), with [1-10] along [120], in 95.4 Å² and 234 atoms; the film is strained by −2.2% and −2.2% in the plane and +1.6% along its normal", "values": {"valence_offset_eV": 0.09, "conduction_offset_eV": 0.36, "work_of_separation_J_per_m2": 0.31, "shortest_distance_across_A": 2.78, "interface_dipole_eV": -0.4, "alignment": "between types I and II, as the two valence edges are nearly level"}, "standard_errors": {}, "definitions": {"valence_offset_eV": "The film's valence edge less the substrate's.", "conduction_offset_eV": "The film's conduction edge less the substrate's.", "work_of_separation_J_per_m2": "The energy to part the interface into two relaxed slabs, with the film still strained.", "shortest_distance_across_A": "The shortest distance between an atom of the substrate and one of the film.", "interface_dipole_eV": "How far joining raises the film's levels against the substrate's, from where a common vacuum level puts them."}, "search": ["the learned potential PET-MAD, with D3's dispersion, relaxed 32 placings, and has a work of separation of 0.41 J/m² for this one", "BaHCl ends, before relaxing and in one cell of its face, in Cl, Ba at 1.0 Å, H₂ at 2.5 Å", "SrO₂ ends, before relaxing and in one cell of its face, in O, Sr at 0.7 Å, O at 1.5 Å"], "other_endings": [], "bonding": "shortest distance across 2.78 Å (O–Cl, the film's atom first); contacts within 1.17 times their covalent radii and 0.7 Å of both atoms' shortest: O–Ba 1.0 per nm² at 3.04 Å, Sr–Cl 4.2 per nm² at 3.15–3.35 Å, Sr–Ba 2.1 per nm² at 4.43–4.45 Å", "structure": {"cell_A": [[4.369, 8.738, 0.0], [-8.738, 4.369, 0.0], [0.0, 0.0, 53.76]], "symbols": "Cl Ba H H Ba Cl Cl Ba H H Ba Cl Cl Ba H H Ba Cl Cl Ba H H Ba Cl Cl Ba H H Ba Cl Cl Ba H H Ba Cl Cl Ba H H Ba Cl Cl Ba H H Ba Cl Cl Ba H H Ba Cl Cl Ba H H Ba Cl Cl Ba H H Ba Cl Cl Ba H H Ba Cl Cl Ba H H Ba Cl Cl Ba H H Ba Cl Cl Ba H H Ba Cl O Sr O O Sr O O Sr O O Sr O O Sr O O Sr O O Sr O O Sr O O Sr O O Sr O O Sr O O Sr O O Sr O O Sr O O Sr O O Sr O O Sr O O Sr O O Sr O O Sr O O Sr O O Sr O O Sr O O Sr O O Sr O O Sr O O Sr O O Sr O O Sr O O Sr O O Sr O O Sr O O Sr O O Sr O O Sr O O Sr O O Sr O O Sr O O Sr O O Sr O O Sr O O Sr O O Sr O O Sr O O Sr O O Sr O O Sr O O Sr O", "substrate_atoms": 90, "positions_from_the_learned_potential_A": [[-2.18, 4.37, 6.86], [-4.37, 6.55, 7.9], [-4.37, 4.37, 9.39], [-2.19, 6.55, 9.39], [-2.19, 4.37, 10.88], [-4.37, 6.55, 11.87], [-2.18, 4.37, 14.07], [-4.37, 6.55, 15.07], [-4.37, 4.37, 16.57], [-2.18, 6.55, 16.57], [-2.18, 4.37, 18.06], [-4.37, 6.55, 19.06], [-2.18, 4.37, 21.26], [-4.37, 6.56, 22.33], [-4.38, 4.34, 23.73], [-2.15, 6.54, 23.73], [-2.19, 4.35, 25.24], [-4.35, 6.55, 25.86], [-2.18, 8.74, 6.86], [-4.37, 10.92, 7.9], [-4.37, 8.73, 9.39], [-2.19, 10.92, 9.39], [-2.19, 8.74, 10.88], [-4.37, 10.92, 11.87], [-2.18, 8.74, 14.07], [-4.37, 10.92, 15.07], [-4.37, 8.74, 16.57], [-2.18, 10.92, 16.57], [-2.18, 8.74, 18.06], [-4.37, 10.92, 19.06], [-2.18, 8.74, 21.26], [-4.37, 10.94, 22.31], [-4.36, 8.76, 23.73], [-2.2, 10.92, 23.73], [-2.17, 8.72, 25.25], [-4.34, 10.99, 26.02], [-6.55, 4.37, 6.86], [0.0, 2.18, 7.9], [-4.37, 13.1, 9.39], [-6.56, 6.55, 9.39], [-6.56, 4.37, 10.88], [0.0, 2.18, 11.87], [-6.55, 4.37, 14.07], [0.0, 2.18, 15.07], [0.0, 0.0, 16.57], [-6.55, 6.55, 16.57], [-6.55, 4.37, 18.06], [0.0, 2.18, 19.06], [-6.55, 4.37, 21.26], [-0.01, 2.19, 22.32], [-0.0, 0.01, 23.75], [-6.58, 6.56, 23.73], [-6.58, 4.38, 25.24], [-0.04, 2.23, 25.99], [2.19, 4.37, 6.86], [0.0, 6.55, 7.9], [-0.0, 4.37, 9.39], [2.18, 6.55, 9.39], [2.18, 4.37, 10.88], [-0.0, 6.55, 11.87], [2.18, 4.37, 14.07], [-0.0, 6.55, 15.07], [0.0, 4.37, 16.57], [2.18, 6.55, 16.57], [2.18, 4.37, 18.06], [-0.0, 6.55, 19.06], [2.18, 4.37, 21.26], [0.02, 6.55, 22.3], [0.0, 4.37, 23.73], [2.19, 6.55, 23.75], [-6.53, 8.76, 25.26], [0.05, 6.5, 26.03], [2.19, 8.74, 6.86], [-4.37, 2.18, 7.9], [-0.0, 8.73, 9.39], [-2.19, 2.18, 9.39], [2.18, 8.74, 10.88], [-4.37, 2.18, 11.87], [2.18, 8.74, 14.07], [-4.37, 2.18, 15.07], [0.0, 8.74, 16.57], [-2.18, 2.18, 16.57], [2.18, 8.74, 18.06], [-4.37, 2.18, 19.06], [2.18, 8.74, 21.26], [-0.01, 10.91, 22.31], [-0.0, 8.71, 23.75], [-2.21, 2.18, 23.75], [2.17, 8.74, 25.36], [-0.07, 10.87, 26.0], [-4.58, 11.96, 46.9], [1.98, 8.68, 46.1], [-4.57, 11.96, 45.39], [1.98, 8.69, 43.51], [-0.21, 9.78, 42.75], [1.98, 8.69, 42.01], [-0.21, 9.78, 40.14], [1.98, 8.69, 39.39], [-0.21, 9.78, 38.64], [1.98, 8.69, 36.77], [-0.2, 9.78, 36.02], [1.98, 8.69, 35.27], [-0.21, 9.78, 33.4], [1.98, 8.69, 32.7], [-0.19, 9.78, 31.89], [2.0, 8.67, 29.7], [-0.19, 9.83, 29.22], [2.01, 8.71, 28.19], [-6.76, 7.59, 46.9], [-0.21, 4.32, 46.1], [-6.76, 7.59, 45.39], [-0.21, 4.33, 43.51], [-2.39, 5.42, 42.75], [-0.21, 4.32, 42.01], [-2.39, 5.41, 40.14], [-0.2, 4.32, 39.39], [-2.39, 5.41, 38.64], [-0.21, 4.32, 36.77], [-2.39, 5.41, 36.02], [-0.21, 4.32, 35.27], [-2.39, 5.41, 33.4], [-0.21, 4.33, 32.68], [-2.38, 5.43, 31.91], [-0.21, 4.34, 30.0], [-2.4, 5.45, 29.45], [-0.22, 4.31, 28.48], [-3.48, 8.68, 46.9], [-5.67, 9.78, 46.1], [-3.48, 8.68, 45.39], [-5.67, 9.79, 43.51], [0.89, 6.51, 42.75], [-5.67, 9.78, 42.01], [0.89, 6.51, 40.14], [-5.67, 9.78, 39.39], [0.89, 6.51, 38.64], [-5.67, 9.78, 36.77], [0.89, 6.51, 36.02], [-5.67, 9.78, 35.27], [0.89, 6.51, 33.4], [-5.68, 9.79, 32.68], [0.88, 6.53, 31.89], [-5.75, 9.78, 29.95], [0.84, 6.5, 29.16], [-5.71, 9.69, 28.43], [-0.21, 9.78, 46.9], [-2.39, 10.87, 46.1], [-0.21, 9.78, 45.39], [-2.39, 10.88, 43.51], [-4.58, 11.97, 42.75], [-2.39, 10.88, 42.01], [-4.57, 11.97, 40.14], [-2.39, 10.88, 39.39], [-4.57, 11.97, 38.64], [-2.39, 10.88, 36.77], [-4.57, 11.97, 36.02], [-2.39, 10.88, 35.27], [-4.57, 11.97, 33.4], [-2.39, 10.87, 32.68], [-4.6, 11.97, 31.89], [-2.38, 10.86, 30.01], [-4.56, 11.91, 29.19], [-2.37, 10.87, 28.49], [-5.67, 4.31, 46.9], [-7.85, 5.41, 46.1], [-5.67, 4.32, 45.39], [-7.86, 5.42, 43.51], [-1.3, 2.14, 42.75], [-7.85, 5.41, 42.01], [-1.3, 2.14, 40.14], [-7.85, 5.41, 39.39], [-1.3, 2.14, 38.64], [-7.85, 5.41, 36.77], [-1.3, 2.14, 36.02], [-7.85, 5.41, 35.27], [-1.3, 2.14, 33.4], [-7.86, 5.4, 32.68], [-1.3, 2.12, 31.9], [-7.86, 5.32, 30.01], [-1.25, 2.14, 29.25], [-7.78, 5.36, 28.5], [-2.39, 5.41, 46.9], [-4.57, 6.5, 46.1], [-2.39, 5.41, 45.39], [-4.58, 6.51, 43.51], [-6.76, 7.6, 42.75], [-4.57, 6.51, 42.01], [-6.76, 7.6, 40.14], [-4.57, 6.51, 39.39], [-6.76, 7.6, 38.64], [-4.57, 6.51, 36.77], [-6.76, 7.6, 36.02], [-4.57, 6.51, 35.27], [-6.76, 7.6, 33.4], [-4.58, 6.51, 32.71], [-6.78, 7.6, 31.91], [-4.59, 6.51, 30.16], [-6.78, 7.55, 29.43], [-4.59, 6.5, 28.65], [0.89, 6.5, 46.9], [-1.3, 7.59, 46.1], [0.89, 6.5, 45.39], [-1.3, 7.6, 43.51], [-3.48, 8.69, 42.75], [-1.3, 7.6, 42.01], [-3.48, 8.69, 40.14], [-1.3, 7.6, 39.39], [-3.48, 8.69, 38.64], [-1.3, 7.6, 36.77], [-3.48, 8.69, 36.02], [-1.3, 7.6, 35.27], [-3.48, 8.69, 33.4], [-1.29, 7.61, 32.68], [-3.49, 8.7, 31.91], [-1.28, 7.67, 29.97], [-3.52, 8.69, 29.42], [-1.39, 7.64, 28.45], [-1.3, 2.13, 46.9], [-3.48, 3.22, 46.1], [-1.3, 2.13, 45.39], [-3.49, 3.23, 43.51], [-5.67, 4.32, 42.75], [-3.48, 3.23, 42.01], [-5.67, 4.32, 40.14], [-3.48, 3.23, 39.39], [-5.67, 4.32, 38.64], [-3.48, 3.23, 36.77], [-5.67, 4.32, 36.02], [-3.48, 3.23, 35.27], [-5.67, 4.32, 33.4], [-3.47, 3.22, 32.69], [-5.67, 4.31, 31.91], [-3.4, 3.22, 30.03], [-5.63, 4.31, 29.46], [-3.44, 3.3, 28.51]], "relaxed_positions_A": [[-2.18, 4.37, 6.86], [-4.37, 6.55, 7.9], [-4.37, 4.37, 9.39], [-2.19, 6.55, 9.39], [-2.19, 4.37, 10.88], [-4.37, 6.55, 11.87], [-2.18, 4.37, 14.07], [-4.37, 6.55, 15.07], [-4.37, 4.37, 16.57], [-2.18, 6.55, 16.57], [-2.18, 4.37, 18.06], [-4.37, 6.55, 19.06], [-2.18, 4.37, 21.26], [-4.37, 6.55, 22.27], [-4.38, 4.34, 23.71], [-2.15, 6.54, 23.71], [-2.19, 4.35, 25.18], [-4.35, 6.55, 25.97], [-2.18, 8.74, 6.86], [-4.37, 10.92, 7.9], [-4.37, 8.73, 9.39], [-2.19, 10.92, 9.39], [-2.19, 8.74, 10.88], [-4.37, 10.92, 11.87], [-2.18, 8.74, 14.07], [-4.37, 10.92, 15.07], [-4.37, 8.74, 16.57], [-2.18, 10.92, 16.57], [-2.18, 8.74, 18.06], [-4.37, 10.92, 19.06], [-2.18, 8.74, 21.26], [-4.37, 10.94, 22.25], [-4.36, 8.77, 23.72], [-2.2, 10.92, 23.72], [-2.17, 8.72, 25.19], [-4.35, 11.0, 26.13], [-6.55, 4.37, 6.86], [0.0, 2.18, 7.9], [-4.37, 13.1, 9.39], [-6.56, 6.55, 9.39], [-6.56, 4.37, 10.88], [0.0, 2.18, 11.87], [-6.55, 4.37, 14.07], [0.0, 2.18, 15.07], [0.0, 0.0, 16.57], [-6.55, 6.55, 16.57], [-6.55, 4.37, 18.06], [0.0, 2.18, 19.06], [-6.55, 4.37, 21.26], [-0.02, 2.19, 22.25], [-0.02, 0.01, 23.73], [-6.58, 6.57, 23.72], [-6.58, 4.38, 25.18], [-0.07, 2.23, 26.12], [2.19, 4.37, 6.86], [0.0, 6.55, 7.9], [-0.0, 4.37, 9.39], [2.18, 6.55, 9.39], [2.18, 4.37, 10.88], [0.0, 6.55, 11.87], [2.18, 4.37, 14.07], [0.0, 6.55, 15.07], [0.0, 4.37, 16.57], [2.18, 6.55, 16.57], [2.18, 4.37, 18.06], [0.0, 6.55, 19.06], [2.18, 4.37, 21.26], [0.01, 6.55, 22.24], [0.0, 4.37, 23.72], [2.2, 6.56, 23.73], [-6.54, 8.76, 25.2], [0.06, 6.5, 26.13], [2.19, 8.74, 6.86], [-4.37, 2.18, 7.9], [-0.0, 8.73, 9.39], [-2.19, 2.18, 9.39], [2.18, 8.74, 10.88], [-4.37, 2.18, 11.87], [2.18, 8.74, 14.07], [-4.37, 2.18, 15.07], [0.0, 8.74, 16.57], [-2.18, 2.18, 16.57], [2.18, 8.74, 18.06], [-4.37, 2.18, 19.06], [2.18, 8.74, 21.26], [-0.01, 10.91, 22.25], [0.0, 8.72, 23.73], [-2.21, 2.17, 23.73], [2.17, 8.74, 25.28], [-0.07, 10.85, 26.12], [-4.57, 11.96, 46.95], [1.99, 8.68, 46.15], [-4.57, 11.96, 45.44], [1.98, 8.69, 43.56], [-0.2, 9.78, 42.8], [1.99, 8.69, 42.06], [-0.2, 9.78, 40.2], [1.99, 8.69, 39.44], [-0.2, 9.78, 38.69], [1.99, 8.69, 36.82], [-0.2, 9.78, 36.07], [1.99, 8.69, 35.32], [-0.2, 9.78, 33.45], [1.99, 8.69, 32.71], [-0.18, 9.78, 31.95], [2.0, 8.68, 29.83], [-0.18, 9.83, 29.22], [2.01, 8.71, 28.31], [-6.75, 7.59, 46.95], [-0.2, 4.32, 46.15], [-6.75, 7.59, 45.44], [-0.2, 4.33, 43.56], [-2.38, 5.42, 42.8], [-0.2, 4.32, 42.06], [-2.38, 5.41, 40.2], [-0.2, 4.32, 39.44], [-2.38, 5.41, 38.69], [-0.2, 4.32, 36.82], [-2.38, 5.41, 36.07], [-0.2, 4.32, 35.32], [-2.38, 5.41, 33.45], [-0.2, 4.33, 32.7], [-2.37, 5.43, 31.97], [-0.2, 4.34, 30.08], [-2.38, 5.45, 29.48], [-0.21, 4.32, 28.58], [-3.48, 8.68, 46.95], [-5.66, 9.78, 46.15], [-3.47, 8.68, 45.44], [-5.66, 9.79, 43.56], [0.89, 6.51, 42.8], [-5.66, 9.78, 42.06], [0.89, 6.51, 40.2], [-5.66, 9.78, 39.44], [0.89, 6.51, 38.69], [-5.66, 9.78, 36.82], [0.9, 6.51, 36.07], [-5.66, 9.78, 35.32], [0.89, 6.51, 33.45], [-5.67, 9.79, 32.7], [0.89, 6.52, 31.95], [-5.74, 9.79, 30.04], [0.85, 6.51, 29.17], [-5.7, 9.7, 28.54], [-0.2, 9.78, 46.95], [-2.38, 10.87, 46.15], [-0.2, 9.78, 45.44], [-2.39, 10.88, 43.56], [-4.57, 11.97, 42.8], [-2.38, 10.88, 42.06], [-4.57, 11.97, 40.2], [-2.38, 10.88, 39.44], [-4.57, 11.97, 38.69], [-2.38, 10.88, 36.82], [-4.57, 11.97, 36.07], [-2.38, 10.88, 35.32], [-4.57, 11.97, 33.45], [-2.38, 10.87, 32.7], [-4.58, 11.96, 31.95], [-2.37, 10.86, 30.09], [-4.56, 11.91, 29.2], [-2.36, 10.87, 28.58], [-5.66, 4.31, 46.95], [-7.84, 5.41, 46.15], [-5.66, 4.32, 45.44], [-7.85, 5.42, 43.56], [-1.29, 2.14, 42.8], [-7.84, 5.41, 42.06], [-1.29, 2.14, 40.2], [-7.84, 5.41, 39.44], [-1.29, 2.14, 38.69], [-7.84, 5.41, 36.82], [-1.29, 2.14, 36.07], [-7.84, 5.41, 35.32], [-1.29, 2.14, 33.45], [-7.85, 5.4, 32.7], [-1.29, 2.12, 31.95], [-7.85, 5.32, 30.09], [-1.24, 2.13, 29.25], [-7.77, 5.37, 28.59], [-2.38, 5.41, 46.95], [-4.57, 6.5, 46.15], [-2.38, 5.41, 45.44], [-4.57, 6.51, 43.56], [-6.75, 7.6, 42.8], [-4.57, 6.51, 42.06], [-6.75, 7.6, 40.2], [-4.57, 6.51, 39.44], [-6.75, 7.6, 38.69], [-4.57, 6.51, 36.82], [-6.75, 7.6, 36.07], [-4.57, 6.51, 35.32], [-6.75, 7.6, 33.45], [-4.57, 6.51, 32.74], [-6.76, 7.6, 31.97], [-4.58, 6.51, 30.24], [-6.77, 7.56, 29.48], [-4.58, 6.5, 28.73], [0.89, 6.5, 46.95], [-1.29, 7.59, 46.15], [0.89, 6.5, 45.44], [-1.29, 7.6, 43.56], [-3.48, 8.69, 42.8], [-1.29, 7.6, 42.06], [-3.47, 8.69, 40.2], [-1.29, 7.6, 39.44], [-3.47, 8.69, 38.69], [-1.29, 7.6, 36.82], [-3.47, 8.69, 36.07], [-1.29, 7.6, 35.32], [-3.47, 8.69, 33.45], [-1.28, 7.61, 32.7], [-3.48, 8.7, 31.97], [-1.28, 7.68, 30.05], [-3.51, 8.69, 29.46], [-1.37, 7.64, 28.55], [-1.29, 2.13, 46.95], [-3.47, 3.22, 46.15], [-1.29, 2.13, 45.44], [-3.48, 3.23, 43.56], [-5.66, 4.32, 42.8], [-3.47, 3.23, 42.06], [-5.66, 4.32, 40.2], [-3.47, 3.23, 39.44], [-5.66, 4.32, 38.69], [-3.47, 3.23, 36.82], [-5.66, 4.32, 36.07], [-3.47, 3.23, 35.32], [-5.66, 4.32, 33.45], [-3.46, 3.22, 32.7], [-5.65, 4.31, 31.97], [-3.38, 3.22, 30.11], [-5.62, 4.31, 29.5], [-3.43, 3.3, 28.61]], "largest_force_eV_per_A": 0.034}, "notes_on_the_results": {"warnings": ["In the slab of SrO₂, the elements' potentials have shifted from the bulk's by amounts that differ by 0.31 eV, and their mean places its edges."]}, "run_times": ["structure search with the learned potential PET-MAD and D3 (234 atoms): 561 s on 16 vCPUs (AMD EPYC).", "r²SCAN+rVV10 potentials and edges of a bulk crystal in our DFT code, 2 runs (3 to 6 atoms): 5 to 7 s each on 16 vCPUs (AMD EPYC, Intel Xeon).", "HSE06 band edges of a bulk crystal in our DFT code, 2 runs (3 to 6 atoms): 6 to 8 s each on 16 vCPUs (AMD EPYC, Intel Xeon).", "r²SCAN+rVV10 relaxation of a slab in our DFT code, 3 runs (90 to 234 atoms): 43 to 1,096 s each on 16 vCPUs (Intel Xeon).", "r²SCAN+rVV10 single point of a slab in our DFT code, 3 runs (90 to 234 atoms): 30 to 210 s each on 16 vCPUs (Intel Xeon)."]}